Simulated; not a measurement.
{"series": "Core-level shifts of the host's atoms around a guest on a site of O next to C on a site of O in α-Al₂O₃", "what_changes": "the guest and the charge, and with them at times the shape or the kind of site", "about": "These values are gathered from the members' own records, and the series may have further members that aren't given here. A pair of members is compared in the methods that have both. The methods disagree on it if two put it in opposite orders, each by more than any stated margin, and it's otherwise too close to tell if one is within that margin. Signs are counted likewise. A percentage is null where the mean size is within the margin. Agreement between methods doesn't show that they're right.", "quantities": [{"quantity": "the Al 2p shift of the defect's own Al, or else of the one whose bonds it changes most, or if our count of bonds finds none, of the one within 5.5 Å that has the largest initial-state shift, against its own site in the perfect crystal (or, if it's on none, the mean of the sites), in eV", "methods_and_checks": ["Each is a ΔSCF shift in VASP, with a whole core hole, on r²SCAN's structure in a cell of 190 sites, and is positive for a higher binding energy. A small v is a vacancy. This method missed its lab check: r²SCAN's shifts of hosts' atoms were a mean 56% off those measured for the same bonds at surfaces, at interfaces and in films, mostly too large at charged defects and too small at neutral ones, and its shifts of guests were 89% off. That of Si–H in silicon had the wrong sign, and no metal's line was checked. In our tests on a few gas molecules, the frozen core of this PAW file for Al put two Al 2p shifts a mean 0.15 eV (12%) off all-electron ΔSCF's in PySCF."], "members": [{"member": "C_O–C_O(+2)", "note": "The Al is on or near a site of its own, 2.1 Å from the nearest part of the defect, and has 4 O at 1.73 to 2.16 Å and 2 C at 2.06 to 2.07 Å.", "r²SCAN": 0.98, "HSE06": 1.02, "PBEsol": 0.97}, {"member": "C_O–C_O(-2)", "note": "The Al is on or near a site of its own, 1.9 Å from the nearest part of the defect, and has 3 O at 1.83 to 1.92 Å and 2 C at 1.86 to 1.93 Å.", "r²SCAN": -2.88, "HSE06": -2.83, "PBEsol": -2.7}], "agreement": {"margin": 0.1, "all methods": {"on_each_member's_sign": {"agree": 2, "disagree": 0}, "on_each_pair's_order": {"agree": 1, "disagree": 0}}, "HSE06 against r²SCAN": {"on_each_member's_sign": {"agree": 2, "disagree": 0}, "on_each_pair's_order": {"agree": 1, "disagree": 0}, "mean_difference": 0.045, "mean_absolute_difference_as_percent_of_the_mean_size": 2.3, "mean_absolute_difference_in_changes_between_members_as_percent_of_their_mean_size": 0.3}, "PBEsol against r²SCAN": {"on_each_member's_sign": {"agree": 2, "disagree": 0}, "on_each_pair's_order": {"agree": 1, "disagree": 0}, "mean_difference": 0.085, "mean_absolute_difference_as_percent_of_the_mean_size": 4.9, "mean_absolute_difference_in_changes_between_members_as_percent_of_their_mean_size": 4.9}}}]}